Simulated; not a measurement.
{"series": "Wet etching by HF with H₃O⁺, with 3 further water molecules: Si(OH)–OSiH₃, with OSiH₃ or NHSiH₃ on the centre", "what_changes": "the number of NHSiH₃ groups on the centre", "about": "These values are gathered from the members' own records, and the series may have further members that aren't given here. A pair of members is compared in the methods that have both. The methods disagree on it if two put it in opposite orders, each by more than any stated margin, and it's otherwise too close to tell if one is within that margin. Signs are counted likewise. A percentage is null where the mean size is within the margin. Agreement between methods doesn't show that they're right.", "quantities": [{"quantity": "the free-energy barrier at 25 °C, in kJ/mol, as the largest rise from the separate reactants, their complex or an intermediate", "methods_and_checks": ["Each cluster is a free molecule, whose name gives the bond that breaks after a dash, or as atoms 1 and 2 of its SMILES, and one step's rate isn't a film's etch rate. The functionals' values are def2-TZVPD single points by PySCF 2.15.1, in SMD water unless another continuum is named, on B3LYP-D4's structures, which a learned potential proposed, and with B3LYP-D4's vibrations. Any CCSD(T) is Psi4 1.11's DLPNO, with MP2's correction to the basis limit and ωB97M-V's solvation. The separate reactants are the cluster alone, and the etchant with its waters, each at 1 mol/L but for water, which is pure. Every method's barrier is along the path whose top is the lowest found by ωB97M-V, though it may start from a minimum beside that path, and every method's highest free energy is on that same path, which needn't be the lowest by the other methods. These calculations missed their check against measurements. ωB97M-V's barriers are 13 kJ/mol (17%) off on average for molecules in water, and order 49 of 53 clearly different pairs rightly, but its differences are about as far off as the measured ones are large. Against films' etch rates it's 27 kJ/mol (30%) off for Si, Ge and their compounds, and 44 (54%) too low for metals' oxides. It orders only 24 of 35 clear pairs of films rightly, and wrongly makes nitride faster than silica in dilute HF, and Ge slower than Si in H₂O₂.", "The etchant's parts start together, and the cost of bringing them together from a dilute bath is left out."], "members": [{"member": "Si(OSiH₃)₂(OH)–OSiH₃", "note": "Associative. Its zero leaves out the coming together of HF and H₃O⁺ from a dilute bath, whose free energy is +21 kJ/mol by ωB97M-V at 1 mol/L, from three waters round each.", "ωB97M-V": 68.4, "PBE0-D3(BJ)": 73.9, "r²SCAN-D4": 66.9, "LC-ωPBE-D3(BJ)": 73.8, "CCSD(T)": 78.2, "ωB97M-V in C-PCM": 80.4}, {"member": "Si(NHSiH₃)₂(OH)–OSiH₃", "note": "Associative. Its zero leaves out the coming together of HF and H₃O⁺ from a dilute bath, whose free energy is +21 kJ/mol by ωB97M-V at 1 mol/L, from three waters round each.", "ωB97M-V": 40.6, "PBE0-D3(BJ)": 41.9, "r²SCAN-D4": 38.8, "LC-ωPBE-D3(BJ)": 47.6, "ωB97M-V in C-PCM": 41.4}], "agreement": {"margin": 4.0, "all methods": {"on_each_member's_sign": {"agree": 2, "disagree": 0}, "on_each_pair's_order": {"agree": 1, "disagree": 0}}, "PBE0-D3(BJ) against ωB97M-V": {"on_each_member's_sign": {"agree": 2, "disagree": 0}, "on_each_pair's_order": {"agree": 1, "disagree": 0}, "mean_difference": 3.4, "mean_absolute_difference_as_percent_of_the_mean_size": 6.2, "mean_absolute_difference_in_changes_between_members_as_percent_of_their_mean_size": 15.1}, "r²SCAN-D4 against ωB97M-V": {"on_each_member's_sign": {"agree": 2, "disagree": 0}, "on_each_pair's_order": {"agree": 1, "disagree": 0}, "mean_difference": -1.65, "mean_absolute_difference_as_percent_of_the_mean_size": 3.0, "mean_absolute_difference_in_changes_between_members_as_percent_of_their_mean_size": 1.1}, "LC-ωPBE-D3(BJ) against ωB97M-V": {"on_each_member's_sign": {"agree": 2, "disagree": 0}, "on_each_pair's_order": {"agree": 1, "disagree": 0}, "mean_difference": 6.2, "mean_absolute_difference_as_percent_of_the_mean_size": 11.4, "mean_absolute_difference_in_changes_between_members_as_percent_of_their_mean_size": 5.8}, "ωB97M-V in C-PCM against ωB97M-V": {"on_each_member's_sign": {"agree": 2, "disagree": 0}, "on_each_pair's_order": {"agree": 1, "disagree": 0}, "mean_difference": 6.4, "mean_absolute_difference_as_percent_of_the_mean_size": 11.7, "mean_absolute_difference_in_changes_between_members_as_percent_of_their_mean_size": 40.3}}}, {"quantity": "the path's highest free energy above the separate reactants at 25 °C, in kJ/mol", "methods_and_checks": ["Each cluster is a free molecule, whose name gives the bond that breaks after a dash, or as atoms 1 and 2 of its SMILES, and one step's rate isn't a film's etch rate. The functionals' values are def2-TZVPD single points by PySCF 2.15.1, in SMD water unless another continuum is named, on B3LYP-D4's structures, which a learned potential proposed, and with B3LYP-D4's vibrations. Any CCSD(T) is Psi4 1.11's DLPNO, with MP2's correction to the basis limit and ωB97M-V's solvation. The separate reactants are the cluster alone, and the etchant with its waters, each at 1 mol/L but for water, which is pure. Every method's barrier is along the path whose top is the lowest found by ωB97M-V, though it may start from a minimum beside that path, and every method's highest free energy is on that same path, which needn't be the lowest by the other methods. These calculations missed their check against measurements. ωB97M-V's barriers are 13 kJ/mol (17%) off on average for molecules in water, and order 49 of 53 clearly different pairs rightly, but its differences are about as far off as the measured ones are large. Against films' etch rates it's 27 kJ/mol (30%) off for Si, Ge and their compounds, and 44 (54%) too low for metals' oxides. It orders only 24 of 35 clear pairs of films rightly, and wrongly makes nitride faster than silica in dilute HF, and Ge slower than Si in H₂O₂.", "The etchant's parts start together, and the cost of bringing them together from a dilute bath is left out."], "members": [{"member": "Si(OSiH₃)₂(OH)–OSiH₃", "ωB97M-V": 68.4, "PBE0-D3(BJ)": 73.9, "r²SCAN-D4": 66.9, "LC-ωPBE-D3(BJ)": 73.8, "CCSD(T)": 78.2, "ωB97M-V in C-PCM": 80.4}, {"member": "Si(NHSiH₃)₂(OH)–OSiH₃", "ωB97M-V": 27.7, "PBE0-D3(BJ)": 35.9, "r²SCAN-D4": 31.0, "LC-ωPBE-D3(BJ)": 34.4, "ωB97M-V in C-PCM": 22.2}], "agreement": {"margin": 4.0, "all methods": {"on_each_member's_sign": {"agree": 2, "disagree": 0}, "on_each_pair's_order": {"agree": 1, "disagree": 0}}, "PBE0-D3(BJ) against ωB97M-V": {"on_each_member's_sign": {"agree": 2, "disagree": 0}, "on_each_pair's_order": {"agree": 1, "disagree": 0}, "mean_difference": 6.85, "mean_absolute_difference_as_percent_of_the_mean_size": 14.3, "mean_absolute_difference_in_changes_between_members_as_percent_of_their_mean_size": 6.6}, "r²SCAN-D4 against ωB97M-V": {"on_each_member's_sign": {"agree": 2, "disagree": 0}, "on_each_pair's_order": {"agree": 1, "disagree": 0}, "mean_difference": 0.9, "mean_absolute_difference_as_percent_of_the_mean_size": 5.0, "mean_absolute_difference_in_changes_between_members_as_percent_of_their_mean_size": 11.8}, "LC-ωPBE-D3(BJ) against ωB97M-V": {"on_each_member's_sign": {"agree": 2, "disagree": 0}, "on_each_pair's_order": {"agree": 1, "disagree": 0}, "mean_difference": 6.05, "mean_absolute_difference_as_percent_of_the_mean_size": 12.6, "mean_absolute_difference_in_changes_between_members_as_percent_of_their_mean_size": 3.2}, "ωB97M-V in C-PCM against ωB97M-V": {"on_each_member's_sign": {"agree": 2, "disagree": 0}, "on_each_pair's_order": {"agree": 1, "disagree": 0}, "mean_difference": 3.25, "mean_absolute_difference_as_percent_of_the_mean_size": 18.2, "mean_absolute_difference_in_changes_between_members_as_percent_of_their_mean_size": 43.0}}}]}